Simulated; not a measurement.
{"series": "Slip in C40 VSi2", "what_changes": "the fault or slip", "about": "These values are gathered from the members' own records, and the series may have further members that aren't given here. A pair of members is compared in the methods that have both. The methods disagree on it if two put it in opposite orders, each by more than any stated margin, and it's otherwise too close to tell if one is within that margin. Signs are counted likewise. A percentage is null where the mean size is within the margin. Agreement between methods doesn't show that they're right.", "quantities": [{"quantity": "the highest energy on the straight path, in mJ/m²", "methods_and_checks": ["r²SCAN relaxed a member in the DFT code, with plane waves and PAW, and any other functional is a single point on that structure, scaled to its own volume but for HSE06 and TASK. The energy of slip hasn't been checked against measurements."], "members": [{"member": "slip by 1/3[1 1 -2 0] on (0 0 0 1)", "note": "For 2 of the structures r²SCAN's search found a state with moments on most atoms of an element, of up to 0.8 μB, and up to 0.8 meV an atom lower. The host isn't a magnet, so that was taken as the functional's error, and the state without spin is given. Other structures kept more local moments, so their energies may be too low against these. r²SCAN gave atoms moments of up to 0.59 μB, though the host isn't a magnet. It tends to overstate metals' magnetism.", "r2SCAN": 2271.0, "PBEsol": 2197.0, "RPBE": 2009.0, "LDA": 2251.0}, {"member": "slip by 1/3[2 -1 -1 0] on (0 1 -1 0)", "note": "r²SCAN gave atoms moments of up to 1.88 μB, though the host isn't a magnet. It tends to overstate metals' magnetism.", "r2SCAN": 2929.0, "PBEsol": 3050.0, "RPBE": 2673.0, "LDA": 3097.0}, {"member": "slip by [0 0 0 1] on (0 1 -1 0)", "note": "r²SCAN gave atoms moments of up to 1.42 μB, though the host isn't a magnet. It tends to overstate metals' magnetism.", "r2SCAN": 3021.0, "PBEsol": 3232.0, "RPBE": 2788.0, "LDA": 3279.0}], "agreement": {"margin": 5.0, "all methods": {"on_each_member's_sign": {"agree": 3, "disagree": 0}, "on_each_pair's_order": {"agree": 3, "disagree": 0}}, "PBEsol against r2SCAN": {"on_each_member's_sign": {"agree": 3, "disagree": 0}, "on_each_pair's_order": {"agree": 3, "disagree": 0}, "mean_difference": 86.0, "mean_absolute_difference_as_percent_of_the_mean_size": 4.9, "mean_absolute_difference_in_changes_between_members_as_percent_of_their_mean_size": 38.0}, "RPBE against r2SCAN": {"on_each_member's_sign": {"agree": 3, "disagree": 0}, "on_each_pair's_order": {"agree": 3, "disagree": 0}, "mean_difference": -250.0, "mean_absolute_difference_as_percent_of_the_mean_size": 9.1, "mean_absolute_difference_in_changes_between_members_as_percent_of_their_mean_size": 3.9}, "LDA against r2SCAN": {"on_each_member's_sign": {"agree": 3, "disagree": 0}, "on_each_pair's_order": {"agree": 3, "disagree": 0}, "mean_difference": 135.0, "mean_absolute_difference_as_percent_of_the_mean_size": 5.4, "mean_absolute_difference_in_changes_between_members_as_percent_of_their_mean_size": 37.1}}}]}